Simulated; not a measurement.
{"formula": "CmBr2", "space_group": "P6_3/mmc", "property": "orbital make-up of the electronic states", "method": {"name": "r²SCAN+rVV10, with Löwdin's projections of the states", "program": "our DFT code", "known_error": "In our tests on 61 crystals, our DFT code and VASP agreed within 0.05 eV on a centre and 1 point on a share nine times in ten, but another choice of orbitals often changes a share by 10 to 60% of itself, and typically moves a centre by 0.1 eV, or by 0.3 for an early metal's d and 0.7 for a metal's p."}, "notes": ["Our DFT code projects the states on free atoms' orbitals, made orthogonal by Löwdin's method, and our own script averages over energy, so counts and shares are approximate.", "A shell's centre is the mean energy of the middle 80% of its filled states, over all its element's atoms, and its marks are the means around their 10% and 90% points. Its count includes its share of the bonds, so a formally empty shell has one too.", "Energies are from the valence-band top, and states are counted down to −12 eV, or −17 for Cm 6d and Br 4p. A shell may have gaps between its marks, so its centre is a mean and needn't be a level. Weight in a distant band can pull a mark far out, and the centre too.", "In reality the 5f states of Cm are much changed by spin–orbit coupling and by correlation, which are left out, so their figures are only a rough guide.", "The shares of the highest filled and the lowest empty state are means over any states that are degenerate with them. Those within 0.3 eV can differ, since a flatter band nearby can outweigh that state.", "The rest of the states lies in shells that aren't named, such as most elements' outer s, or in no orbital, as between the atoms. Most metals' empty p shells aren't projected on, so their neighbours' counts and shares take in part of that weight.", "The d shell of Cm is wide enough to take in part of the neighbours' states, so its weight in the filled states can be too high.", "These states are calculated without spin–orbit coupling, which would split Br 4p.", "The remaining notes are on the crystal's structure and ground state.", "Nearly all the compounds of Cm from which the hull is built are copies of like elements' compounds, so a missing competing phase is likelier than usual.", "r²SCAN+rVV10 can choose the wrong magnetic order, or give one to a crystal that really has none."], "caution": "The crystal's structure or ground state is in some doubt; see the notes after the results.", "structure": {"cell": {"a": 3.877, "c": 13.989}, "sites": [["Cm", "2b", 0, 0, 0.25], ["Br", "4f", "1/3", "2/3", 0.1119]], "relaxed_in": "r²SCAN+rVV10", "starting_structure": "a guess, made by putting other elements into another crystal's structure, with its cell estimated from like compounds, by learned potentials and a fit to DFT's volumes"}, "values": {"filled_shells": {"Cm 6d": {"electrons_per_atom": 2.1, "centre_eV": null, "lower_mark_eV": null, "upper_mark_eV": -0.5}, "Cm 5f": {"electrons_per_atom": 7.1, "centre_eV": -4.45, "lower_mark_eV": -5.0, "upper_mark_eV": -3.8}, "Br 4p": {"electrons_per_atom": 5.2, "centre_eV": -4.78, "lower_mark_eV": -5.9, "upper_mark_eV": -3.7}}, "shares_within_0.3_eV_of_the_valence_band_top_percent": {"Cm 6d": 80, "Br 4p": 12, "Cm 5f": 2, "the rest": 7}, "shares_within_0.3_eV_of_the_conduction_band_bottom_percent": {"Cm 5f": 78, "Cm 6d": 12, "Br 4p": 2, "the rest": 8}, "shares_of_the_highest_filled_state_percent": {"Cm 6d": 85, "Br 4p": 9, "Cm 5f": 1, "the rest": 4}, "shares_of_the_lowest_empty_state_percent": {"Cm 5f": 79, "Cm 6d": 2, "Br 4p": 1, "the rest": 18}}, "ground_state": {"method": "r²SCAN+rVV10", "program": "our DFT code", "energy_above_hull_meV_per_atom": 0, "magnetic_order": "antiferromagnetic", "kind_of_order_is_decided_in_this_method": false}, "notes_on_the_results": {"notes": ["Part of Cm 6d lies far down, among the s bands, which pull its lower mark down to −12.7 eV, and can pull its centre too, which comes out at −3.92 eV, so neither is given as a value.", "The remaining notes are on the crystal's structure and ground state.", "The magnetic order is undecided, since the lowest states are too close to rank with confidence.", "The gap depends on the order: in r²SCAN+rVV10 and on the same k-points, another state, with a net moment of 8.0 μB per formula unit, has a gap that is 0.24 eV narrower.", "In r²SCAN+rVV10, a gap as narrow as this crystal's is often half the real one, or less."]}, "run_times": {"this_property": ["Our DFT code, r²SCAN+rVV10 single point with density of states (6 atoms, 243 k-points, 1,156-point k-mesh for the density of states, spin-polarised): 46 s on 16 vCPUs (Intel Xeon)."]}}